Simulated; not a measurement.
{"series": "Wet etching by HF with H₃O⁺, with 3 further water molecules: Si–OSi(OH)₃, with OH or CH₃ on the centre", "what_changes": "the number of CH₃ groups on the centre", "about": "These values are gathered from the members' own records, and the series may have further members that aren't given here. A pair of members is compared in the methods that have both. The methods disagree on it if two put it in opposite orders, each by more than any stated margin, and it's otherwise too close to tell if one is within that margin. Signs are counted likewise. A percentage is null where the mean size is within the margin. Agreement between methods doesn't show that they're right.", "quantities": [{"quantity": "the free-energy barrier at 25 °C, in kJ/mol, as the largest rise from the separate reactants, their complex or an intermediate", "methods_and_checks": ["Each cluster is a free molecule, whose name gives the bond that breaks after a dash, or as atoms 1 and 2 of its SMILES, and one step's rate isn't a film's etch rate. The functionals' values are def2-TZVPD single points by PySCF 2.15.1, in SMD water unless another continuum is named, on B3LYP-D4's structures, which a learned potential proposed, and with B3LYP-D4's vibrations. Any CCSD(T) is Psi4 1.11's DLPNO, with MP2's correction to the basis limit and ωB97M-V's solvation. The separate reactants are the cluster alone, and the etchant with its waters, each at 1 mol/L but for water, which is pure. Every method's barrier is along the path whose top is the lowest found by ωB97M-V, though it may start from a minimum beside that path, and every method's highest free energy is on that same path, which needn't be the lowest by the other methods. These calculations missed their check against measurements. ωB97M-V's barriers are 13 kJ/mol (17%) off on average for molecules in water, and order 49 of 53 clearly different pairs rightly, but its differences are about as far off as the measured ones are large. Against films' etch rates it's 27 kJ/mol (30%) off for Si, Ge and their compounds, and 44 (54%) too low for metals' oxides. It orders only 24 of 35 clear pairs of films rightly, and wrongly makes nitride faster than silica in dilute HF, and Ge slower than Si in H₂O₂.", "The etchant's parts start together, and the cost of bringing them together from a dilute bath is left out."], "members": [{"member": "Si(OH)₃–OSi(OH)₃", "note": "Associative. Its zero leaves out the coming together of HF and H₃O⁺ from a dilute bath, whose free energy is +21 kJ/mol by ωB97M-V at 1 mol/L, from three waters round each.", "ωB97M-V": 58.0, "PBE0-D3(BJ)": 58.3, "r²SCAN-D4": 52.3, "LC-ωPBE-D3(BJ)": 63.3, "CCSD(T)": 66.4, "ωB97M-V in C-PCM": 54.9}, {"member": "Si(CH₃)(OH)₂–OSi(OH)₃", "note": "Associative. Its zero leaves out the coming together of HF and H₃O⁺ from a dilute bath, whose free energy is +21 kJ/mol by ωB97M-V at 1 mol/L, from three waters round each.", "ωB97M-V": 53.9, "PBE0-D3(BJ)": 57.3, "r²SCAN-D4": 52.4, "LC-ωPBE-D3(BJ)": 60.6, "ωB97M-V in C-PCM": 49.2}, {"member": "Si(CH₃)₂(OH)–OSi(OH)₃", "note": "Direct. Its zero leaves out the coming together of HF and H₃O⁺ from a dilute bath, whose free energy is +21 kJ/mol by ωB97M-V at 1 mol/L, from three waters round each.", "ωB97M-V": 71.3, "PBE0-D3(BJ)": 78.1, "r²SCAN-D4": 71.2, "LC-ωPBE-D3(BJ)": 76.1, "ωB97M-V in C-PCM": 82.2}, {"member": "Si(CH₃)₃–OSi(OH)₃", "note": "Direct. Its zero leaves out the coming together of HF and H₃O⁺ from a dilute bath, whose free energy is +21 kJ/mol by ωB97M-V at 1 mol/L, from three waters round each.", "ωB97M-V": 90.8, "PBE0-D3(BJ)": 99.9, "r²SCAN-D4": 95.6, "LC-ωPBE-D3(BJ)": 97.5, "ωB97M-V in C-PCM": 96.1}], "agreement": {"margin": 4.0, "all methods": {"on_each_member's_sign": {"agree": 4, "disagree": 0}, "on_each_pair's_order": {"agree": 5, "disagree": 0, "too_close_to_tell": 1}}, "PBE0-D3(BJ) against ωB97M-V": {"on_each_member's_sign": {"agree": 4, "disagree": 0}, "on_each_pair's_order": {"agree": 5, "disagree": 0, "too_close_to_tell": 1}, "mean_difference": 4.9, "mean_absolute_difference_as_percent_of_the_mean_size": 7.2, "mean_absolute_difference_in_changes_between_members_as_percent_of_their_mean_size": 24.0}, "r²SCAN-D4 against ωB97M-V": {"on_each_member's_sign": {"agree": 4, "disagree": 0}, "on_each_pair's_order": {"agree": 5, "disagree": 0, "too_close_to_tell": 1}, "mean_difference": -0.625, "mean_absolute_difference_as_percent_of_the_mean_size": 4.4, "mean_absolute_difference_in_changes_between_members_as_percent_of_their_mean_size": 26.5}, "LC-ωPBE-D3(BJ) against ωB97M-V": {"on_each_member's_sign": {"agree": 4, "disagree": 0}, "on_each_pair's_order": {"agree": 5, "disagree": 0, "too_close_to_tell": 1}, "mean_difference": 5.88, "mean_absolute_difference_as_percent_of_the_mean_size": 8.6, "mean_absolute_difference_in_changes_between_members_as_percent_of_their_mean_size": 5.7}, "ωB97M-V in C-PCM against ωB97M-V": {"on_each_member's_sign": {"agree": 4, "disagree": 0}, "on_each_pair's_order": {"agree": 6, "disagree": 0}, "mean_difference": 2.1, "mean_absolute_difference_as_percent_of_the_mean_size": 8.8, "mean_absolute_difference_in_changes_between_members_as_percent_of_their_mean_size": 44.5}}}, {"quantity": "the path's highest free energy above the separate reactants at 25 °C, in kJ/mol", "methods_and_checks": ["Each cluster is a free molecule, whose name gives the bond that breaks after a dash, or as atoms 1 and 2 of its SMILES, and one step's rate isn't a film's etch rate. The functionals' values are def2-TZVPD single points by PySCF 2.15.1, in SMD water unless another continuum is named, on B3LYP-D4's structures, which a learned potential proposed, and with B3LYP-D4's vibrations. Any CCSD(T) is Psi4 1.11's DLPNO, with MP2's correction to the basis limit and ωB97M-V's solvation. The separate reactants are the cluster alone, and the etchant with its waters, each at 1 mol/L but for water, which is pure. Every method's barrier is along the path whose top is the lowest found by ωB97M-V, though it may start from a minimum beside that path, and every method's highest free energy is on that same path, which needn't be the lowest by the other methods. These calculations missed their check against measurements. ωB97M-V's barriers are 13 kJ/mol (17%) off on average for molecules in water, and order 49 of 53 clearly different pairs rightly, but its differences are about as far off as the measured ones are large. Against films' etch rates it's 27 kJ/mol (30%) off for Si, Ge and their compounds, and 44 (54%) too low for metals' oxides. It orders only 24 of 35 clear pairs of films rightly, and wrongly makes nitride faster than silica in dilute HF, and Ge slower than Si in H₂O₂.", "The etchant's parts start together, and the cost of bringing them together from a dilute bath is left out."], "members": [{"member": "Si(OH)₃–OSi(OH)₃", "ωB97M-V": 58.0, "PBE0-D3(BJ)": 58.3, "r²SCAN-D4": 52.3, "LC-ωPBE-D3(BJ)": 63.3, "CCSD(T)": 66.4, "ωB97M-V in C-PCM": 54.9}, {"member": "Si(CH₃)(OH)₂–OSi(OH)₃", "ωB97M-V": 53.9, "PBE0-D3(BJ)": 57.3, "r²SCAN-D4": 52.4, "LC-ωPBE-D3(BJ)": 60.6, "ωB97M-V in C-PCM": 49.2}, {"member": "Si(CH₃)₂(OH)–OSi(OH)₃", "ωB97M-V": 71.3, "PBE0-D3(BJ)": 78.1, "r²SCAN-D4": 71.2, "LC-ωPBE-D3(BJ)": 76.1, "ωB97M-V in C-PCM": 82.2}, {"member": "Si(CH₃)₃–OSi(OH)₃", "ωB97M-V": 90.8, "PBE0-D3(BJ)": 99.9, "r²SCAN-D4": 95.6, "LC-ωPBE-D3(BJ)": 97.5, "ωB97M-V in C-PCM": 96.1}], "agreement": {"margin": 4.0, "all methods": {"on_each_member's_sign": {"agree": 4, "disagree": 0}, "on_each_pair's_order": {"agree": 5, "disagree": 0, "too_close_to_tell": 1}}, "PBE0-D3(BJ) against ωB97M-V": {"on_each_member's_sign": {"agree": 4, "disagree": 0}, "on_each_pair's_order": {"agree": 5, "disagree": 0, "too_close_to_tell": 1}, "mean_difference": 4.9, "mean_absolute_difference_as_percent_of_the_mean_size": 7.2, "mean_absolute_difference_in_changes_between_members_as_percent_of_their_mean_size": 24.0}, "r²SCAN-D4 against ωB97M-V": {"on_each_member's_sign": {"agree": 4, "disagree": 0}, "on_each_pair's_order": {"agree": 5, "disagree": 0, "too_close_to_tell": 1}, "mean_difference": -0.625, "mean_absolute_difference_as_percent_of_the_mean_size": 4.4, "mean_absolute_difference_in_changes_between_members_as_percent_of_their_mean_size": 26.5}, "LC-ωPBE-D3(BJ) against ωB97M-V": {"on_each_member's_sign": {"agree": 4, "disagree": 0}, "on_each_pair's_order": {"agree": 5, "disagree": 0, "too_close_to_tell": 1}, "mean_difference": 5.88, "mean_absolute_difference_as_percent_of_the_mean_size": 8.6, "mean_absolute_difference_in_changes_between_members_as_percent_of_their_mean_size": 5.7}, "ωB97M-V in C-PCM against ωB97M-V": {"on_each_member's_sign": {"agree": 4, "disagree": 0}, "on_each_pair's_order": {"agree": 6, "disagree": 0}, "mean_difference": 2.1, "mean_absolute_difference_as_percent_of_the_mean_size": 8.8, "mean_absolute_difference_in_changes_between_members_as_percent_of_their_mean_size": 44.5}}}]}